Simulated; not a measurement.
{"formula": "YZn3As3", "space_group": "Ama2", "property": "Bader charges", "method": {"name": "r²SCAN, with Bader's analysis of the density", "program": "our DFT code", "known_error": "In our tests on over 100 crystals, our DFT code's and VASP's mean charges of an element differed by 0.01 e in the median, and by about 0.3 e at most, in perchlorates, where our DFT code's match a calculation with all the electrons."}, "notes": ["Sites are numbered by element in the order of the structure's list, and are given only where an element's atoms differ by 0.05 e or more.", "A Bader charge is not an oxidation state: in a salt it's usually smaller, and in an alloy it also counts how the atoms share the space.", "Our own script averages the atoms' charges, and gives any maximum of the density on a bond between two like atoms of a non-metal or metalloid to those atoms."], "caution": "The crystal's structure or ground state is in some doubt; see the notes after the results.", "structure": {"cell": {"a": 20.312, "b": 7.129, "c": 4.104}, "sites": [["Y", "4a", 0, 0, 0], ["Zn", "4b", 0.25, 0.1884, 0.4179], ["Zn", "8c", 0.1291, 0.3323, 0.0047], ["As", "4b", 0.25, 0.3567, 0.9137], ["As", "8c", 0.0845, 0.1663, 0.5015]], "relaxed_in": "r²SCAN", "starting_structure": "a guess, made by putting other elements into another crystal's structure, and relaxing or resizing it with learned potentials"}, "values": {"mean_charges_e": {"Y": 1.83, "Zn": 0.59, "As": -1.2}, "charges_of_unlike_sites_e": {"As1": -0.85, "As2": -1.37}, "mean_basin_volumes_Å3": {"Y": 15.6, "Zn": 15.6, "As": 28.8}}, "ground_state": {"method": "r²SCAN", "program": "our DFT code", "energy_above_hull_meV_per_atom": 0, "magnetic_order": "none"}, "notes_on_the_results": {"notes": ["The remaining notes are on the crystal's structure and ground state.", "In r²SCAN, a gap as narrow as this crystal's is often half the real one, or less."]}, "run_times": {"this_property": ["Our DFT code, r²SCAN single point with Bader charges (14 atoms, 192 k-points): 56 s on 4 vCPUs (AMD EPYC)."]}}